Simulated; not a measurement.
{"formula": "NiGaCr4Se8", "space_group": "F-43m", "property": "magnetic ground state among collinear orders", "method": {"name": "r²SCAN", "program": "dft", "known_error": "On insulators without a U in our tests, it told rightly whether a magnet has a net moment or is an antiferromagnet in 124 of 135, missed measured ordered moments by 0.4 μB on average, and gave an order to 9 of 22 that really have none. Its competing phases and elements may have used one too. Put on one zero, their energies agreed within 0.13 meV per atom in nine of ten, but about one magnetic run in fifty ended in another state."}, "notes": ["The moments are spins alone, and a site's is that within a sphere whose radius is about 0.4 of its atom's shortest bond.", "A label such as Se1 counts that element's sites, in the structure's order.", "r²SCAN's large moments can open a gap in a chalcogenide or pnictide of Fe, Co or Ni that is really a metal, as FeSe is, though a real gap may also be over twice as wide."], "caution": "Some of these results are doubtful; see the notes after them.", "structure": {"cell": {"a": 10.452}, "sites": [["Ni", "4a", 0, 0, 0], ["Ga", "4c", 0.25, 0.25, 0.25], ["Cr", "16e", 0.6301, 0.6301, 0.6301], ["Se", "16e", 0.3843, 0.3843, 0.3843], ["Se", "16e", 0.8699, 0.8699, 0.8699]], "relaxed_in": "r²SCAN", "starting_structure": "a guess, made by putting other elements into another crystal's structure, and relaxing or resizing it with learned potentials"}, "values": {"magnetic_order": "antiferromagnetic", "kind_of_order_is_decided_in_this_method": true, "net_moment_μB_per_formula_unit": 0.0, "site_moments_μB": {"Ni": [0.94, -0.94], "Cr": [2.89, -2.89], "Se1": [0.08, -0.08], "Se2": [0.06, -0.06]}, "list_of_orders_from_another_structure_or_filling": [{"order": "the ground state's order (spins opposed in 2/3 of the Cr–Cr pairs at 3.59 Å, none at 3.81 Å and 2/3 of the Cr–Ni pairs at 4.32 Å)", "energy_meV_per_magnetic_atom": -44}, {"order": "spins opposed in none of the Cr–Cr pairs at 3.59 Å, 2/3 at 3.81 Å and half of the Cr–Ni pairs at 4.32 Å", "energy_meV_per_magnetic_atom": -28}, {"order": "Cr opposed to Ni (spins opposed in none of the Cr–Cr pairs at 3.59 Å, none at 3.81 Å and all of the Cr–Ni pairs at 4.32 Å)", "energy_meV_per_magnetic_atom": -26}, {"order": "parallel spins (0.6 μB on Ni)", "energy_meV_per_magnetic_atom": 0}]}, "ground_state": {"method": "r²SCAN", "program": "dft", "energy_above_hull_meV_per_atom": 1}, "notes_on_the_results": {"notes": ["By their coarse meshes of k-points, the list's energies can be several meV off.", "The runs in the list of orders had another structure, spin state or filling of the orbitals than the ground state, so their energies don't measure the coupling of its spins.", "Spins are opposed in 2/3 of the Cr–Cr pairs at 3.55 Å and in none at 3.85 Å. The spins form alternating (100) layers, 1.4 to 2.5 Å apart.", "This is the lowest state found from ten collinear starts. The list's distances and energies, per Ni or Cr atom, are from rougher runs with fewer k-points, on the structure to which parallel spins first relaxed. With the two compared states relaxed and with the full k-points, this state lies 33 meV per Ni or Cr atom below parallel spins. The list leaves out further states, from −10.7 up. In the list, the states at −26 and 0 are metals.", "Parallel spins gain 24 meV per Ni or Cr atom by a distortion that changes the crystal's symmetry, to which an opposed order led, and the comparison allows for that.", "In its magnetic order, a distortion strains the crystal by up to 1.8% and shifts atoms by up to 0.07 Å, which is averaged out in the structure that is given. Before that averaging, Cr has 6 Se at 2.50 to 2.59 Å."]}}